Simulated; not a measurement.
{"series": "Core-level shifts of the host's atoms around a guest on a site of Si next to Hf on a site of Si in β-Si₃N₄", "what_changes": "the guest and the charge, and with them at times the shape or the kind of site", "about": "These values are gathered from the members' own records, and the series may have further members that aren't given here. A pair of members is compared in the methods that have both. The methods disagree on it if two put it in opposite orders, each by more than any stated margin, and it's otherwise too close to tell if one is within that margin. Signs are counted likewise. A percentage is null where the mean size is within the margin. Agreement between methods doesn't show that they're right.", "quantities": [{"quantity": "the N 1s shift of any N that is bonded to H, or else of the defect's own N, or else of the one whose bonds it changes most, or if our count of bonds finds none, of the one within 5.5 Å that has the largest initial-state shift, against its own site in the perfect crystal (or, if it's on none, the mean of the sites), in eV", "methods_and_checks": ["Each is a ΔSCF shift in VASP, with a whole core hole, on r²SCAN's structure in a cell of 168 sites, and is positive for a higher binding energy. A small v is a vacancy. This method missed its lab check: r²SCAN's shifts of hosts' atoms were a mean 56% off those measured for the same bonds at surfaces, at interfaces and in films, mostly too large at charged defects and too small at neutral ones, and its shifts of guests were 89% off. That of Si–H in silicon had the wrong sign, and no metal's line was checked."], "members": [{"member": "B_Si–Hf_Si(-1)", "note": "The N is on or near a site of its own, 1.5 Å from the nearest part of the defect, and has 1 B at 1.52 Å, 1 Si at 1.67 Å and 1 Hf at 1.97 Å.", "r²SCAN": -1.74, "HSE06": -1.74, "PBEsol": -1.65}, {"member": "C_Si–Hf_Si(-2)", "note": "The N is on or near a site of its own, 1.3 Å from the nearest part of the defect, and has 1 C at 1.31 Å, 1 Si at 1.74 Å and 1 Hf at 2.11 Å.", "r²SCAN": -0.5, "HSE06": -0.46, "PBEsol": -0.49}, {"member": "C_Si–Hf_Si(0)", "note": "The N is on or near a site of its own, 1.3 Å from the nearest part of the defect, and has 1 C at 1.35 Å, 1 Si at 1.72 Å and 1 Hf at 2.04 Å. Another N's initial-state shift in r²SCAN is the other way, -0.92 eV against this one's +0.34.", "r²SCAN": 0.25, "HSE06": 0.27, "PBEsol": 0.21}, {"member": "Ge_Si–Hf_Si(-2)", "note": "The N is on or near a site of its own, 1.8 Å from the nearest part of the defect, and has 1 Si at 1.65 Å, 1 Hf at 1.92 Å and 1 Ge at 1.93 Å.", "r²SCAN": -2.82, "HSE06": -2.82, "PBEsol": -2.7}, {"member": "Hf_Si–Hf_Si(-2)", "note": "The N is on or near a site of its own, 2.0 Å from the nearest part of the defect, and has 1 Si at 1.63 Å and 2 Hf at 1.99 to 2.00 Å.", "r²SCAN": -2.96, "HSE06": -2.95, "PBEsol": -2.8}, {"member": "Hf_Si–Hf_Si(0)", "note": "The N is on or near a site of its own, 2.0 Å from the nearest part of the defect, and has 1 Si at 1.67 Å and 2 Hf at 1.98 Å. Another N's initial-state shift in r²SCAN is the other way, +0.77 eV against this one's -0.78.", "r²SCAN": -1.24, "HSE06": -1.22, "PBEsol": -1.16}], "agreement": {"margin": 0.1, "all methods": {"on_each_member's_sign": {"agree": 6, "disagree": 0}, "on_each_pair's_order": {"agree": 14, "disagree": 0, "too_close_to_tell": 1}}, "HSE06 against r²SCAN": {"on_each_member's_sign": {"agree": 6, "disagree": 0}, "on_each_pair's_order": {"agree": 15, "disagree": 0}, "mean_difference": 0.015, "mean_absolute_difference_as_percent_of_the_mean_size": 0.9, "mean_absolute_difference_in_changes_between_members_as_percent_of_their_mean_size": 1.1}, "PBEsol against r²SCAN": {"on_each_member's_sign": {"agree": 6, "disagree": 0}, "on_each_pair's_order": {"agree": 14, "disagree": 0, "too_close_to_tell": 1}, "mean_difference": 0.07, "mean_absolute_difference_as_percent_of_the_mean_size": 5.3, "mean_absolute_difference_in_changes_between_members_as_percent_of_their_mean_size": 5.7}}}]}